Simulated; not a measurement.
{"formula": "YIrC", "space_group": "P4_2/mmc", "property": "orbital make-up of the electronic states", "method": {"name": "r²SCAN, with Löwdin's projections of the states", "program": "our DFT code", "known_error": "In our tests on 61 crystals, our DFT code and VASP agreed within 0.05 eV on a centre and 1 point on a share nine times in ten, but another choice of orbitals often changes a share by 10 to 60% of itself, and typically moves a centre by 0.1 eV, or by 0.3 for an early metal's d and 0.7 for a metal's p."}, "notes": ["Our DFT code projects the states on free atoms' orbitals, made orthogonal by Löwdin's method, and our own script averages over energy, so counts and shares are approximate.", "A shell's centre is the mean energy of the middle 80% of its filled states, over all its element's atoms, and its marks are the means around their 10% and 90% points. Its count includes its share of the bonds, so a formally empty shell has one too.", "Energies are from the Fermi level, and states are counted down to −12 eV, or −17 for Y 4d and C 2p. A shell may have gaps between its marks, so its centre is a mean and needn't be a level. Weight in a distant band can pull a mark far out, and the centre too.", "Densities of states are of both spins, and are converged to about 5%, except beside narrow peaks and in dips. Those at the Fermi level are averaged over about 0.1 eV, so beside a steep edge they take in its tail.", "The rest of the states lies in shells that aren't named, such as most elements' outer s, or in no orbital, as between the atoms. Most metals' empty p shells aren't projected on, so their neighbours' counts and shares take in part of that weight.", "The d shell of Y is wide enough to take in part of the neighbours' states, so its weight in the filled states and at the Fermi level can be too high.", "These states are calculated without spin–orbit coupling, which would split Ir 5d."], "caution": "The crystal's structure or ground state is in some doubt; see the notes after the results.", "values": {"filled_shells": {"Y 4d": {"electrons_per_atom": 1.9, "centre_eV": -3.15, "lower_mark_eV": null, "upper_mark_eV": -0.7}, "Ir 5d": {"electrons_per_atom": 7.6, "centre_eV": -3.02, "lower_mark_eV": -5.5, "upper_mark_eV": -1.1}, "C 2p": {"electrons_per_atom": 3.3, "centre_eV": -4.02, "lower_mark_eV": -6.5, "upper_mark_eV": -1.2}}, "states_at_the_fermi_level_per_eV_per_atom": 0.39, "mean_states_per_eV_per_atom_in_ranges_from_the_fermi_level": {"−1.5 to 0 eV": 0.48, "−0.3 to 0 eV": 0.42, "0 to 0.3 eV": 0.38, "0 to 1.5 eV": 0.33}, "shares_at_the_fermi_level_percent": {"Ir 5d": 52, "Y 4d": 21, "C 2p": 17, "the rest": 9}, "states_at_the_fermi_level_per_eV_per_atom_of_its_element": {"Y 4d": 0.25, "Ir 5d": 0.61, "C 2p": 0.2}}, "structure": {"cell": {"a": 3.824, "c": 6.79}, "sites": [["Y", "2e", 0, 0, 0.25], ["Ir", "2b", 0.5, 0.5, 0], ["C", "2c", 0, 0.5, 0]], "relaxed_in": "r²SCAN", "starting_structure": "a guess, made by putting other elements into another crystal's structure, and relaxing or resizing it with learned potentials"}, "ground_state": {"method": "r²SCAN", "program": "our DFT code", "energy_above_hull_meV_per_atom": 21, "magnetic_order": "ferromagnetic", "kind_of_order_is_decided_in_this_method": false}, "notes_on_the_results": {"notes": ["Part of Y 4d lies far down, among the s bands, which pull its lower mark down to −8.5 eV, so that isn't given as a value.", "Within 1.5 eV of the Fermi level the density of states, per eV and atom and averaged over about 0.1 eV, is highest (0.72) at the lower end of that range. Within 1.5 eV of the Fermi level it is lowest (0.25) at +0.65 eV.", "The remaining notes are on the crystal's structure and ground state.", "The magnetic order is undecided, since the lowest states are too close to rank with confidence. DFT often gives a metal weak moments that the real one lacks, so this one's may not be real."]}, "run_times": {"this_property": ["Our DFT code, r²SCAN single point with density of states, 2 runs (6 atoms, 2,890-point k-mesh for the density of states, spin-polarised): 32 s (1,568 k-points) and 40 s (486 k-points) on 16 vCPUs (AMD EPYC)."]}}